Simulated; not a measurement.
{"material": "Fm-3m Pt(110) on Pmc2₁ ScAlN₂(110) [wurtzite (10-10)]", "family": "metals on semiconductors and insulators", "design": {"substrate": "ScAlN2", "film": "Pt", "fit": 1}, "method": "One abrupt interface between two stoichiometric slabs in vacuum, at 0 K, with the film strained to the substrate. Indices are on the axes of each space group's standard setting. Each crystal was relaxed beforehand in r²SCAN+rVV10 in VASP. The learned potential PET-MAD ranked its faces and endings, and with D3 chose the arrangement, and but for magnetic metals and some other magnets set the film's thinning and inner displacements and each slab's far face, which DFT holds as they are. r²SCAN+rVV10 in our DFT code (PAW, 480 eV, dipole correction) relaxed up to 6 Å on each side of the interface, and the same atoms of each slab alone, for up to three pairs of endings. The values are those of the pair with the highest work of separation less the cost of its two cuts, which is the potential's less what the bare slabs gain in DFT. Band edges are those of the unstrained bulk crystals in HSE06, plus any spin–orbit shift from r²SCAN in VASP, lined up by the atoms' potentials in each slab's middle, and followed to the interface along any field there.", "check_against_measurements": {"summary": "The barriers were compared with published measurements on 249 pairs, whatever face was measured and with a pair's two barriers related by its measured gap, and were 0.45 eV off for electrons and 0.53 for holes (root mean square), with the largest misses on wide gaps. Their differences between two substrates under one metal beat predicting none, though for electrons only narrowly without the gaps of over 5 eV, but those between two metals on one substrate didn't: they were 0.44 eV off against 0.38, though 70% of those measured at 0.2 eV or more had the right sign. The works were compared with those of 62 pairs, mostly from liquid drops on ceramics or glass and then raised by 28% (the median by which the solid metals' calculated surface energies exceed their liquids' measured surface tensions), and were 0.76 J/m² too high on average, most of all on nitrides, SiC and diamond, and their differences were worse than predicting none (1.04 against 0.54 J/m²). The dipole is unchecked. Where two metals' barriers were calculated to differ by 0.65 eV or more, the measured difference was typically a third of that, so a ranking of metals is the calculation's, and may not hold in real contacts. The 25 electron barriers that were calculated at 0.6 eV or less, with 1.5 eV or more for holes, were 0.5 eV too low on average. About a fifth of the library was added after this comparison: most of its magnets, ordered alloys and semimetals, every crystal of over 24 atoms, and those with Pr, Nd or a noble gas. Eleven electron barriers with those metals, seven of them Cr's, were then 0.77 eV off, or 0.43 without Cr on BN, which was 2.2 eV too low. Three more were stopped unfinished.", "properties": {"electron barrier": {"bar": "missed, with an error in a change of substrate of 0.63 eV, against a bar of 0.40 and 1.31 for predicting no change", "least_change_taken_as_resolved": "0.65 eV"}, "hole barrier": {"bar": "missed, with an error in a change of substrate of 0.80 eV, against a bar of 0.40 and 1.71 for predicting no change", "least_change_taken_as_resolved": "0.8 eV"}}, "failed": {"a barrier's change between two metals on one substrate": "an error of 0.44 eV, against a bar of 0.40 and 0.38 for predicting no change", "work of separation": "an error in a change of 1.04 J/m², against a bar of 0.45 and 0.54 for predicting no change"}}, "known_limit": "Against measurements of liquid metals on crystals with a gap, this method's works of separation did worse than predicting no change. They are those of ideal, clean faces, and can be many times the measured ones, above all on diamond, SiC and nitrides.", "warnings": ["ScAlN₂ is a small ordered cell, which stands for a crystal whose mixed atoms are usually disordered. Its gap and band edges may differ from a random one's by a few tenths of an eV.", "Nothing tests how far the two crystals would react in time, or whether this interface could be grown. Other faces, endings or oxygen contents can give very different values."], "substrate": {"formula": "ScAlN2", "space_group": "Pmc2_1", "lattice_lengths_A": [3.322, 5.916, 4.934], "face": "(110)", "cells_in_the_ending": 1, "outer_planes_before_relaxing": "ScAlN₂, ScAlN₂ at 1.0 Å, ScAlN₂ at 3.0 Å", "on_the_relaxed_bare_face": "each element's outermost atom lies at a depth of 0.0 Å for Sc, 0.1 Å for N and 0.5 Å for Al", "hse06_gap_eV": 4.21, "r2scan_rvv10_gap_without_spin_orbit_coupling_eV": 3.37, "spin_orbit_coupling_included": false, "bare_ionisation_energy_eV": 5.17, "bare_electron_affinity_eV": 0.96}, "film": {"formula": "Pt", "space_group": "Fm-3m", "lattice_lengths_A": [3.935, 3.935, 3.935], "face": "(110)", "cells_in_the_ending": 1, "outer_planes_before_relaxing": "Pt, Pt at 1.4 Å, Pt at 2.8 Å", "note": "The lattice lengths are the unstrained crystal's, and the bare levels the strained film's.", "bare_work_function_eV": 5.43}, "fit": "3 cells of Pt(110) on 1 of ScAlN₂(110), with [1-1-2] along [001], in 33.5 Å² and 83 atoms; the film is strained by +2.4% and −0.5% in the plane and −0.9% along its normal", "values": {"electron_barrier_eV": 2.65, "hole_barrier_eV": 1.56, "work_of_separation_J_per_m2": 3.06, "shortest_distance_across_A": 2.08, "interface_dipole_eV": 1.82}, "standard_errors": {}, "definitions": {"electron_barrier_eV": "The substrate's conduction edge less the Fermi level.", "hole_barrier_eV": "The Fermi level less the substrate's valence edge.", "work_of_separation_J_per_m2": "The energy to part the interface into two relaxed slabs, with the film still strained.", "shortest_distance_across_A": "The shortest distance between an atom of the substrate and one of the film.", "interface_dipole_eV": "How far joining raises the film's levels against the substrate's, from where a common vacuum level puts them."}, "search": ["the learned potential PET-MAD, with D3's dispersion, relaxed 32 placings, and has a work of separation of 3.15 J/m² for this one", "ScAlN₂ ends, before relaxing and in one cell of its face, in ScAlN₂, ScAlN₂ at 1.0 Å, ScAlN₂ at 3.0 Å", "ScAlN₂'s indices are on its ordered cell's axes, and its (110) is the (10-10) face of its parent wurtzite"], "other_endings": [], "bonding": "shortest distance across 2.08 Å (Pt–N, the film's atom first); contacts within 1.17 times their covalent radii and 0.7 Å of both atoms' shortest: Pt–N 6.0 per nm² at 2.08–2.10 Å, Pt–Al 6.0 per nm² at 2.55–2.59 Å, Pt–Sc 6.0 per nm² at 2.90–2.98 Å", "structure": {"cell_A": [[4.934, 0.0, 0.0], [0.0, 6.784, 0.0], [0.0, 0.0, 44.8]], "symbols": "N Sc Al N N Al Sc N N Sc Al N N Al Sc N N Sc Al N N Al Sc N N Sc Al N N Al Sc N N Sc Al N N Al Sc N N Sc Al N N Al Sc N N Sc Al N N Al Sc N Pt Pt Pt Pt Pt Pt Pt Pt Pt Pt Pt Pt Pt Pt Pt Pt Pt Pt Pt Pt Pt Pt Pt Pt Pt Pt Pt", "substrate_atoms": 56, "positions_from_the_learned_potential_A": [[4.5, 4.73, 7.03], [2.52, 4.68, 6.87], [2.67, 1.22, 7.35], [4.4, 1.12, 6.99], [1.93, 6.41, 7.8], [0.04, 6.36, 7.84], [4.92, 2.88, 7.86], [2.16, 2.9, 7.96], [4.61, 6.38, 9.8], [2.46, 6.29, 9.83], [2.57, 2.87, 9.88], [4.44, 2.75, 9.89], [1.97, 1.3, 10.69], [0.08, 1.21, 10.76], [4.92, 4.52, 10.8], [2.16, 4.48, 10.85], [4.63, 1.23, 12.67], [2.46, 1.18, 12.69], [2.56, 4.5, 12.74], [4.44, 4.39, 12.79], [1.97, 2.95, 13.6], [0.09, 2.85, 13.66], [4.93, 6.16, 13.71], [2.16, 6.12, 13.73], [4.63, 2.85, 15.56], [2.46, 2.81, 15.59], [2.56, 6.12, 15.63], [4.44, 6.02, 15.69], [1.97, 4.58, 16.5], [0.09, 4.47, 16.56], [4.93, 1.0, 16.6], [2.16, 0.96, 16.63], [4.63, 4.48, 18.46], [2.46, 4.44, 18.48], [2.56, 0.96, 18.53], [4.44, 0.86, 18.59], [1.97, 6.2, 19.4], [0.09, 6.1, 19.45], [4.93, 2.63, 19.5], [2.16, 2.59, 19.52], [4.62, 6.12, 21.33], [2.46, 6.1, 21.39], [2.55, 2.59, 21.42], [4.43, 2.5, 21.48], [1.97, 1.07, 22.34], [0.09, 0.94, 22.32], [4.92, 4.29, 22.35], [2.14, 4.22, 22.37], [4.6, 0.9, 24.2], [2.44, 0.98, 24.38], [2.52, 4.25, 24.25], [4.39, 4.17, 24.34], [1.87, 2.79, 25.23], [0.02, 2.56, 25.02], [4.91, 5.9, 25.38], [2.08, 5.86, 25.08], [4.33, 1.26, 37.93], [1.86, 1.26, 36.79], [1.04, 3.52, 35.28], [1.86, 1.26, 33.92], [4.32, 1.26, 32.57], [1.86, 1.26, 31.19], [4.32, 1.26, 29.85], [1.82, 1.21, 28.41], [4.25, 1.26, 27.15], [1.04, 3.52, 37.93], [3.51, 3.52, 36.79], [2.68, 5.78, 35.28], [3.5, 3.52, 33.92], [1.03, 3.52, 32.57], [3.48, 3.54, 31.18], [1.03, 3.52, 29.78], [3.55, 3.53, 28.4], [1.16, 3.43, 27.11], [2.69, 5.78, 37.93], [0.22, 5.78, 36.79], [4.33, 1.26, 35.28], [0.21, 5.78, 33.92], [2.68, 5.78, 32.57], [0.22, 5.77, 31.18], [2.66, 5.78, 29.76], [0.16, 5.75, 28.34], [2.63, 5.77, 27.08]], "relaxed_positions_A": [[4.5, 4.73, 7.03], [2.52, 4.68, 6.87], [2.67, 1.22, 7.35], [4.4, 1.12, 6.99], [1.93, 6.41, 7.8], [0.04, 6.36, 7.84], [4.92, 2.88, 7.86], [2.16, 2.9, 7.96], [4.61, 6.38, 9.8], [2.46, 6.29, 9.83], [2.57, 2.87, 9.88], [4.44, 2.75, 9.89], [1.97, 1.3, 10.69], [0.08, 1.21, 10.76], [4.92, 4.52, 10.8], [2.16, 4.48, 10.85], [4.63, 1.23, 12.67], [2.46, 1.18, 12.69], [2.56, 4.5, 12.74], [4.44, 4.39, 12.79], [1.97, 2.95, 13.6], [0.09, 2.85, 13.66], [4.93, 6.16, 13.71], [2.16, 6.12, 13.73], [4.63, 2.85, 15.56], [2.46, 2.81, 15.59], [2.56, 6.12, 15.63], [4.44, 6.02, 15.69], [1.97, 4.58, 16.5], [0.09, 4.47, 16.56], [4.93, 1.0, 16.6], [2.16, 0.96, 16.63], [4.63, 4.48, 18.46], [2.46, 4.44, 18.48], [2.56, 0.96, 18.53], [4.44, 0.86, 18.59], [1.97, 6.2, 19.4], [0.09, 6.1, 19.45], [4.93, 2.63, 19.5], [2.16, 2.59, 19.52], [4.62, 6.12, 21.34], [2.45, 6.1, 21.39], [2.55, 2.59, 21.42], [4.44, 2.5, 21.48], [1.97, 1.07, 22.34], [0.09, 0.94, 22.32], [4.91, 4.29, 22.37], [2.13, 4.22, 22.37], [4.59, 0.9, 24.18], [2.43, 0.98, 24.38], [2.52, 4.25, 24.25], [4.37, 4.16, 24.35], [1.85, 2.8, 25.23], [0.0, 2.55, 25.04], [4.9, 5.9, 25.38], [2.06, 5.86, 25.08], [4.34, 1.25, 37.94], [1.87, 1.25, 36.8], [1.05, 3.51, 35.3], [1.87, 1.25, 33.93], [4.33, 1.25, 32.59], [1.87, 1.25, 31.21], [4.34, 1.25, 29.9], [1.84, 1.23, 28.45], [4.28, 1.28, 27.21], [1.05, 3.51, 37.94], [3.52, 3.51, 36.8], [2.69, 5.77, 35.3], [3.51, 3.51, 33.93], [1.04, 3.51, 32.59], [3.5, 3.53, 31.19], [1.06, 3.52, 29.8], [3.56, 3.52, 28.43], [1.18, 3.44, 27.12], [2.7, 5.77, 37.94], [0.23, 5.77, 36.8], [4.34, 1.25, 35.3], [0.22, 5.77, 33.93], [2.69, 5.77, 32.59], [0.23, 5.76, 31.17], [2.68, 5.78, 29.78], [0.17, 5.76, 28.35], [2.62, 5.78, 27.08]], "largest_force_eV_per_A": 0.033}, "run_times": ["structure search with the learned potential PET-MAD and D3 (83 atoms): 182 s on 16 vCPUs (AMD EPYC).", "r²SCAN+rVV10 potentials and edges of a bulk crystal in our DFT code (8 atoms): 4 s on 16 vCPUs (AMD EPYC).", "HSE06 band edges of a bulk crystal in our DFT code (8 atoms): 5 s on 16 vCPUs (AMD EPYC).", "r²SCAN+rVV10 relaxation of a slab in our DFT code, 3 runs (27 to 83 atoms): 52 to 209 s each on 16 vCPUs (AMD EPYC, Intel Xeon).", "r²SCAN+rVV10 single point of a slab in our DFT code, 3 runs (27 to 83 atoms): 52 to 186 s each on 16 vCPUs (AMD EPYC, Intel Xeon)."]}